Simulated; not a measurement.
{"property": "binding of a point defect to a dislocation", "host": "Ir", "host_structure": "fcc", "dislocation": "1/2⟨110⟩ 60° dislocation", "burgers_vector": "1/2⟨110⟩, 2.71 Å long", "line": "⟨110⟩", "glide_plane": "{111}", "defect": "interstitial H", "series": ["Interstitials at the 1/2⟨110⟩ 60° dislocation in Ir, by defect", "Interstitial H at the dislocations of Ir, by dislocation", "Interstitial H at the 1/2⟨110⟩ 60° dislocation in fcc elements, by host"], "definition": "The defect's energy in the perfect crystal less that at its best place found at the core, each over the same cell without it, so that a positive value means attraction. The defect is defined by the atoms added and removed, and may take any shape.", "cell": "A periodic cell of 630 atoms, 8.1 Å long along the line, has two straight dislocations of opposite sign. Each lies 24 Å from the nearest other, and the cell was strained to cancel its mean normal stresses across the line, which leaves shear stresses of up to 2.5 GPa. Like dislocations repeat every 41 Å on a glide plane, which makes a split or spread core narrower than a lone one. One dislocation takes the defect.", "method": "Plane-wave PAW DFT in our DFT code, at 0 K, with no vibrations or spin–orbit coupling. Every run has a cutoff of 330 eV (the middle of its fade, and below the program's default for many elements), with our DFT code's larger frozen core for Ir, and Gaussian smearing of 0.25 eV. PBEsol relaxed the structures, at its own lattice. The values in r²SCAN and RPBE are single points on those, scaled to each one's own volume. Each supercell's energy follows our DFT code's search for lower electronic states, magnetic ones included. The reference is a perfect supercell of 243 atoms with the same length along the line. Forces are under 0.02 eV/Å, with the atoms over 11 Å across the line from the defect held, on a 1×1×2 k-mesh that is shifted by a quarter step. Half-shifted meshes of 2×2×8 and 3×3×8 in the two cells, run from the same moments with no new search, change PBEsol's binding by +0.02 eV, which is added to each method's value. They also decide between places within 0.08 eV.", "search": "At the core the learned potential PET-MAD made 72 relaxations, from unlike hollows and other places and from random leaps. DFT relaxed 4 structures: the lowest of those. The perfect crystal was searched likewise, with 2 in DFT.", "known_errors": "This kind of calculation narrowly missed its check against measurements. r²SCAN gave 9 of 13 bindings within a factor of 1.5 (median error 18%), while H in Al, N in Fe, O in Ta and Ag in Al were 36 to 70% too weak. Differences between like cases had 13 of 16 signs right, but a median error of 53%, where 50% was allowed. That covers only the hosts Al, Fe, Ni, Cu, Ag, Ta and W. In a test with embedded-atom potentials, this cell bound a vacancy 15% more strongly in Al and 26% more strongly in Cu than a cell over twice as wide. In 5 DFT repeats, a line at least half as long again changed the binding by 0.015 eV (3%) on average. In 11 random cases, a search twice as wide and from another seed changed none by over 0.03 eV (3%). On nine bindings in Al, Cu, Mo and W, eight of them in smaller cells, r²SCAN in VASP differed by 0.012 eV (2%) on average, and by at most 0.035 eV (9%). On 27 in Al, Nb and Ta it differed by 0.029 eV (4%) on average, and most for Fe, whose moments differed too: by 0.12 eV (14%) in Ta, and by 0.23 eV in Nb, where our DFT code found no binding. In 58 tests of r²SCAN, PBEsol and RPBE on small cells, these settings gave forces within 0.5% of those at 600 eV with the default cores.", "binding_energy_eV": {"PBEsol": 0.51, "r²SCAN": 0.62, "RPBE": 0.53}, "agreement": "All find attraction. They span 0.11 eV, or 20% of their mean size.", "by_place": {"about": "PBEsol's binding at each unlike place that it relaxed, on the relaxations' mesh, plus the finer meshes' change of the best place's binding. So the other rows can be 0.1 eV off.", "columns": ["x from the core's middle (Å)", "y", "the clean site's volume (% over the crystal's)", "nearest atoms", "binding (eV)"], "rows": [[-2.4, 1.3, 4.8, "3 Ir at 1.78–1.84 Å", 0.51], [-4.8, 1.2, 4.7, "3 Ir at 1.77–1.85 Å", 0.5], [5.1, 1.1, 2.8, "3 Ir at 1.77–1.83 Å", 0.46], [-4.4, 1.6, 5.3, "4 Ir at 1.82–1.90 Å", 0.45]]}, "structures_in_PBEsol": {"about": "Of the main states. Atoms are given in Å from the guest, with z along the line, and at the core y normal to {111}. The crystal's nearest neighbours are 2.71 Å apart. An interstitial's clean site is the six nearest atoms of the clean cell. A Löwdin charge depends on its basis, and suits only a comparison of the two places.", "clean_core": {"atoms_unlike_the_crystal's_by_common_neighbour_analysis_in_2.71_ang_of_line": {"hcp": 7, "other": 3}}, "at_the_core": {"ang_from_the_core's_middle": 2.7, "side": "away from the extra half-plane (stretched)", "clean_site's_Voronoi_volume_percent_over_the_crystal's": 4.8, "nearest_atoms": "3 Ir at 1.78–1.84 Å", "host_atoms_that_moved_over_0.3_bonds": 0, "Lowdin_charge_e": -0.12, "moment_added_to_the_cell_muB": 0.0, "atoms": ["H 0.00 0.00 0.00", "Ir 1.78 -0.02 0.03", "Ir -1.19 -0.01 1.39", "Ir -1.20 -0.02 -1.39", "Ir 0.65 2.11 -1.23", "Ir -1.04 -2.32 -0.09", "Ir 0.64 2.12 1.48", "Ir 1.18 -2.28 1.23", "Ir -1.84 2.22 0.09", "Ir 1.18 -2.28 -1.47", "Ir 1.63 -0.01 -2.69", "Ir 1.64 0.00 2.75", "Ir -3.62 0.11 0.00", "Ir -1.03 -2.30 2.62", "Ir -1.04 -2.30 -2.81", "Ir 3.20 2.19 0.20", "Ir -1.84 2.22 -2.63", "Ir -1.84 2.20 2.81"]}, "in_the_perfect_crystal": {"nearest_atoms": "6 Ir at 1.95–1.97 Å", "host_atoms_that_moved_over_0.3_bonds": 0, "Lowdin_charge_e": -0.09, "moment_added_to_the_cell_muB": 0.0, "atoms": ["H 0.00 0.00 0.00", "Ir -0.79 -1.13 -1.38", "Ir -0.79 -1.13 1.39", "Ir -1.59 1.14 0.00", "Ir 1.61 -1.12 0.00", "Ir 0.81 1.14 -1.38", "Ir 0.81 1.14 1.39", "Ir -3.13 -1.10 0.00", "Ir 0.01 -3.32 0.00", "Ir -1.56 1.12 -2.71", "Ir -1.56 1.12 2.72", "Ir 1.58 -1.10 -2.71", "Ir 1.58 -1.10 2.72", "Ir 0.01 3.34 0.00", "Ir 3.15 1.12 0.00"]}}, "run_times": ["PBEsol relaxation of the host alone in the dipole's cell, with a search for lower electronic states, in our DFT code (630 atoms): 256 s on one H200.", "a search of a defect's sites and shapes, with the learned potential PET-MAD, 2 runs (243 to 630 atoms): 241 to 521 s each on 16 vCPUs (AMD EPYC).", "PBEsol relaxation of the defect in the dipole's cell, with a search for lower electronic states, in our DFT code, 4 runs (631 atoms): 222 to 230 s each on one H100.", "PBEsol single point of the host alone in the dipole's cell, on a finer mesh, in our DFT code, 2 runs (630 atoms): 245 to 369 s each on one H200.", "PBEsol single point of the defect in the dipole's cell, on a finer mesh, in our DFT code, which lacked memory, which ended unfinished, 2 runs: 512 to 565 s each on 32 vCPUs (AMD EPYC).", "PBEsol single point of the defect in the dipole's cell, on a finer mesh, in our DFT code, 4 runs (631 atoms): 377 to 997 s each on one H100.", "r²SCAN single point of the defect in the dipole's cell, with a search for lower electronic states, in our DFT code (631 atoms): 302 s on one H100.", "r²SCAN single point of the host alone in the dipole's cell, with a search for lower electronic states, in our DFT code (630 atoms): 294 s on one H200.", "RPBE single point of the defect in the dipole's cell, with a search for lower electronic states, in our DFT code (631 atoms): 169 s on one H100.", "RPBE single point of the host alone in the dipole's cell, with a search for lower electronic states, in our DFT code (630 atoms): 198 s on one H200.", "PBEsol relaxation of the host alone in the perfect supercell, with a search for lower electronic states, in our DFT code (243 atoms): 751 s on 16 vCPUs (AMD EPYC).", "PBEsol relaxation of the defect in the perfect supercell, with a search for lower electronic states, in our DFT code, 2 runs (244 atoms): 698 to 727 s each on 16 vCPUs (AMD EPYC).", "PBEsol single point of the host alone in the perfect supercell, on a finer mesh, in our DFT code (243 atoms): 41 s on one H200.", "PBEsol single point of the defect in the perfect supercell, on a finer mesh, in our DFT code (244 atoms): 134 s on one H200.", "r²SCAN single point of the defect in the perfect supercell, with a search for lower electronic states, in our DFT code (244 atoms): 1,232 s on 16 vCPUs (AMD EPYC).", "r²SCAN single point of the host alone in the perfect supercell, with a search for lower electronic states, in our DFT code (243 atoms): 1,219 s on 16 vCPUs (AMD EPYC).", "RPBE single point of the defect in the perfect supercell, with a search for lower electronic states, in our DFT code (244 atoms): 729 s on 16 vCPUs (AMD EPYC).", "RPBE single point of the host alone in the perfect supercell, with a search for lower electronic states, in our DFT code (243 atoms): 890 s on 16 vCPUs (AMD EPYC)."]}